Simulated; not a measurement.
{"material": "C2/m HgCdO₂(11-1) on P2₁/c La₂SiO₅(100)", "family": "junctions of semiconductors and insulators", "design": {"substrate": "La2SiO5", "film": "HgCdO2", "fit": 1}, "method": "One abrupt interface between two stoichiometric slabs in vacuum, at 0 K, with the film strained to the substrate. Indices are on the axes of each space group's standard setting. Each crystal was relaxed beforehand in r²SCAN+rVV10 in VASP. The learned potential PET-MAD ranked its faces and endings, and with D3 chose the arrangement, and but for magnetic metals and some other magnets set the film's thinning and inner displacements and each slab's far face, which DFT holds as they are. r²SCAN+rVV10 in our DFT code (PAW, 480 eV, dipole correction) relaxed up to 6 Å on each side of the interface, and the same atoms of each slab alone, for up to three pairs of endings. The values are those of the pair with the highest work of separation less the cost of its two cuts, which is the potential's less what the bare slabs gain in DFT. Band edges are those of the unstrained bulk crystals in HSE06, plus any spin–orbit shift from r²SCAN in VASP, lined up by the atoms' potentials in each slab's middle, and followed to the interface along any field there.", "check_against_measurements": {"summary": "The valence offsets were compared with published measurements on 103 pairs, whatever face was measured, and the conduction offsets on 40, many of them derived from measured gaps. They were 0.91 and 0.93 eV off (root mean square). Half of the valence offsets were within 0.38 eV, but 19 missed by over 1 eV, and the worst by 3.9 eV. Sorted afterwards, those with a face that is said to be made neutral by a partly filled plane, or with a warning of a field, did no better than predicting no change, and those with a gap of over 6 eV were about 1.2 eV off. The work and the dipole are unchecked. About a fifth of the library was added after this comparison: most of its magnets, ordered alloys and semimetals, every crystal of over 24 atoms, and those with Pr, Nd or a noble gas.", "properties": {"valence offset": {"bar": "missed, with a mean error in a change of 0.92 eV, against a bar of 0.35 and 1.76 for predicting no change", "least_change_taken_as_resolved": "0.95 eV"}, "conduction offset": {"bar": "missed, with a mean error in a change of 0.70 eV, against a bar of 0.35 and 1.42 for predicting no change", "least_change_taken_as_resolved": "0.95 eV"}}}, "known_limit": "Our DFT code often warns that a k-mesh, which is shifted off Γ, lacks the crystal's symmetry. For 107 bulk crystals with that warning, the HSE06 gaps were within 0.1 eV of VASP's. Its effect on the slabs is untested.", "warnings": ["Only those faces of La₂SiO₅ that have small cells were tried, so it may have one of lower energy.", "Nothing tests how far the two crystals would react in time, or whether this interface could be grown. Other faces, endings or oxygen contents can give very different values."], "caution": "Some of these results are doubtful; see the notes after them.", "substrate": {"formula": "La2SiO5", "space_group": "P2_1/c", "lattice_lengths_A": [9.279, 7.502, 7.012], "face": "(100)", "cells_in_the_ending": 1, "outer_planes_before_relaxing": "La₂O₂, O₂ at 0.4 Å, Si₂O₂ at 1.0 Å, O₄ at 2.6 Å", "on_the_relaxed_bare_face": "each element's outermost atom lies at a depth of 0.0 Å for O, 0.1 Å for La and 0.6 Å for Si", "hse06_gap_eV": 6.24, "r2scan_rvv10_gap_without_spin_orbit_coupling_eV": 5.07, "spin_orbit_coupling_included": true, "bare_ionisation_energy_eV": 6.04, "bare_electron_affinity_eV": -0.2}, "film": {"formula": "HgCdO2", "space_group": "C2/m", "lattice_lengths_A": [6.019, 3.463, 6.466], "face": "(11-1)", "cells_in_the_ending": 1, "outer_planes_before_relaxing": "O, HgCd at 0.6 Å, O at 1.1 Å, O at 2.8 Å", "on_the_relaxed_bare_face": "each element's outermost atom lies at a depth of 0.0 Å for O, 0.7 Å for Hg and 0.8 Å for Cd", "note": "The lattice lengths are the unstrained crystal's, and the bare levels the strained film's.", "hse06_gap_eV": 1.85, "r2scan_rvv10_gap_without_spin_orbit_coupling_eV": 0.79, "spin_orbit_coupling_included": true, "bare_ionisation_energy_eV": 6.69, "bare_electron_affinity_eV": 4.84}, "fit": "5 cells of HgCdO₂(11-1) on 2 of La₂SiO₅(100), with [011] along [001], in 105.2 Å² and 352 atoms; the film is strained by −4.2% and −4.6% in the plane and +7.1% along its normal", "values": {"valence_offset_eV": 0.01, "conduction_offset_eV": -4.38, "work_of_separation_J_per_m2": 0.77, "shortest_distance_across_A": 2.23, "interface_dipole_eV": 0.66, "alignment": "between types I and II, as the two valence edges are nearly level"}, "standard_errors": {}, "definitions": {"valence_offset_eV": "The film's valence edge less the substrate's.", "conduction_offset_eV": "The film's conduction edge less the substrate's.", "work_of_separation_J_per_m2": "The energy to part the interface into two relaxed slabs, with the film still strained.", "shortest_distance_across_A": "The shortest distance between an atom of the substrate and one of the film.", "interface_dipole_eV": "How far joining raises the film's levels against the substrate's, from where a common vacuum level puts them."}, "search": ["the learned potential PET-MAD, with D3's dispersion, relaxed 32 placings, and has a work of separation of 0.89 J/m² for this one", "La₂SiO₅ ends, before relaxing and in one cell of its face, in La₂O₂, O₂ at 0.4 Å, Si₂O₂ at 1.0 Å, O₄ at 2.6 Å", "HgCdO₂ ends, before relaxing and in one cell of its face, in O, HgCd at 0.6 Å, O at 1.1 Å, O at 2.8 Å"], "other_endings": [], "bonding": "shortest distance across 2.23 Å (Cd–O, the film's atom first); contacts within 1.17 times their covalent radii and 0.7 Å of both atoms' shortest: Cd–O 1.9 per nm² at 2.23–2.33 Å, O–La 4.8 per nm² at 2.51–2.80 Å, Cd–La 1.9 per nm² at 3.40–3.96 Å, Hg–La 1.0 per nm² at 3.58 Å", "structure": {"cell_A": [[7.012, 0.0, 0.0], [0.0, 15.003, 0.0], [0.0, 0.0, 64.0]], "symbols": "O O La La O O Si Si O O O O O O La La La La O O O O O O Si Si O O La La O O O O La La O O Si Si O O O O O O La La La La O O O O O O Si Si O O La La O O O O La La O O Si Si O O O O O O La La La La O O O O O O Si Si O O La La O O O O La La O O Si Si O O O O O O La La La La O O O O O O Si Si O O La La O O O O La La O O Si Si O O O O O O La La La La O O O O O O Si Si O O La La O O O O La La O O Si Si O O O O O O La La La La O O O O O O Si Si O O La La O O O Hg Cd O O Hg Cd O O Hg Cd O O Hg Cd O O Hg Cd O O Hg Cd O O Hg Cd O O Hg Cd O O Hg Cd O O Hg Cd O O Hg Cd O O Hg Cd O O Hg Cd O O Hg Cd O O Hg Cd O O Hg Cd O O Hg Cd O O Hg Cd O O Hg Cd O O Hg Cd O O Hg Cd O O Hg Cd O O Hg Cd O O Hg Cd O O Hg Cd O O Hg Cd O O Hg Cd O O Hg Cd O O Hg Cd O O Hg Cd O O Hg Cd O O Hg Cd O O Hg Cd O O Hg Cd O O Hg Cd O O Hg Cd O O Hg Cd O O Hg Cd O O Hg Cd O O Hg Cd O", "substrate_atoms": 192, "positions_from_the_learned_potential_A": [[3.19, 2.06, 7.6], [6.69, 1.68, 7.61], [3.08, 4.42, 7.57], [6.58, 6.83, 7.57], [5.38, 4.18, 7.55], [1.88, 7.06, 7.55], [3.0, 0.57, 8.18], [6.5, 3.17, 8.19], [0.81, 4.18, 8.22], [4.32, 7.07, 8.22], [2.75, 0.82, 9.83], [6.26, 2.93, 9.83], [3.13, 4.63, 9.82], [6.64, 6.61, 9.82], [0.79, 4.69, 10.71], [4.3, 6.56, 10.71], [4.02, 2.74, 10.95], [0.52, 1.01, 10.95], [1.76, 2.82, 11.84], [5.26, 0.93, 11.84], [2.02, 6.49, 11.91], [5.53, 4.76, 11.91], [4.12, 3.22, 13.42], [0.61, 0.53, 13.42], [1.83, 6.92, 13.47], [5.33, 4.34, 13.47], [6.6, 3.47, 14.05], [3.09, 0.28, 14.05], [1.92, 2.6, 14.26], [5.43, 1.15, 14.26], [1.59, 5.65, 14.42], [5.09, 5.61, 14.42], [0.29, 1.86, 16.05], [3.79, 1.89, 16.05], [6.96, 4.91, 16.21], [3.46, 6.35, 16.21], [2.29, 4.03, 16.43], [5.79, 7.22, 16.43], [0.05, 0.58, 17.01], [3.55, 3.17, 17.01], [4.77, 4.28, 17.06], [1.26, 6.97, 17.06], [6.86, 0.99, 18.59], [3.36, 2.76, 18.59], [0.12, 4.7, 18.64], [3.62, 6.55, 18.64], [4.86, 4.69, 19.53], [1.36, 6.57, 19.53], [1.06, 2.82, 19.74], [4.57, 0.94, 19.74], [5.81, 2.8, 20.63], [2.3, 0.95, 20.63], [6.07, 6.51, 20.69], [2.57, 4.74, 20.69], [1.16, 3.22, 22.21], [4.66, 0.53, 22.21], [5.88, 6.92, 22.26], [2.37, 4.34, 22.26], [3.64, 3.47, 22.84], [0.13, 0.28, 22.84], [5.97, 2.6, 23.06], [2.47, 1.15, 23.06], [5.64, 5.65, 23.22], [2.13, 5.61, 23.22], [4.34, 1.86, 24.85], [0.83, 1.89, 24.85], [4.0, 4.91, 25.01], [0.5, 6.35, 25.01], [6.34, 4.03, 25.23], [2.83, 7.22, 25.23], [4.1, 0.58, 25.8], [0.59, 3.17, 25.8], [1.8, 4.28, 25.85], [5.31, 6.97, 25.85], [3.9, 1.02, 27.36], [0.39, 2.77, 27.37], [4.19, 4.69, 27.39], [0.68, 6.57, 27.41], [1.92, 4.75, 28.38], [5.41, 6.53, 28.31], [5.14, 2.82, 28.57], [1.64, 0.93, 28.5], [2.84, 2.84, 29.35], [6.38, 0.93, 29.33], [3.2, 6.61, 29.47], [6.74, 4.69, 29.62], [5.23, 3.17, 31.0], [1.68, 0.44, 30.92], [2.88, 6.84, 31.11], [6.53, 4.17, 31.18], [0.61, 3.09, 31.74], [4.16, 0.61, 31.41], [2.97, 2.87, 31.75], [6.47, 0.79, 31.61], [2.7, 5.36, 31.71], [6.34, 5.43, 32.15], [3.19, 9.56, 7.6], [6.69, 9.19, 7.61], [3.08, 11.92, 7.57], [6.58, 14.33, 7.57], [5.38, 11.69, 7.55], [1.88, 14.56, 7.55], [3.0, 8.07, 8.18], [6.5, 10.67, 8.19], [0.81, 11.68, 8.22], [4.32, 14.57, 8.22], [2.75, 8.32, 9.83], [6.26, 10.43, 9.83], [3.13, 12.14, 9.82], [6.64, 14.11, 9.82], [0.79, 12.2, 10.71], [4.3, 14.06, 10.71], [4.02, 10.24, 10.95], [0.52, 8.51, 10.95], [1.76, 10.32, 11.84], [5.26, 8.43, 11.84], [2.02, 13.99, 11.91], [5.53, 12.26, 11.91], [4.12, 10.72, 13.42], [0.61, 8.03, 13.42], [1.83, 14.42, 13.47], [5.33, 11.84, 13.47], [6.6, 10.97, 14.05], [3.09, 7.78, 14.05], [1.92, 10.1, 14.26], [5.43, 8.66, 14.26], [1.59, 13.15, 14.42], [5.09, 13.11, 14.42], [0.29, 9.36, 16.05], [3.79, 9.4, 16.05], [6.96, 12.41, 16.21], [3.46, 13.85, 16.21], [2.29, 11.53, 16.43], [5.79, 14.72, 16.43], [0.05, 8.09, 17.01], [3.55, 10.67, 17.01], [4.77, 11.78, 17.06], [1.26, 14.47, 17.06], [6.86, 8.5, 18.59], [3.36, 10.26, 18.59], [0.12, 12.2, 18.64], [3.62, 14.05, 18.64], [4.86, 12.19, 19.53], [1.36, 14.07, 19.53], [1.06, 10.32, 19.74], [4.57, 8.44, 19.74], [5.81, 10.3, 20.63], [2.3, 8.45, 20.63], [6.07, 14.01, 20.69], [2.57, 12.25, 20.69], [1.16, 10.72, 22.21], [4.66, 8.03, 22.21], [5.88, 14.42, 22.26], [2.37, 11.84, 22.26], [3.64, 10.97, 22.84], [0.13, 7.78, 22.84], [5.97, 10.1, 23.06], [2.47, 8.66, 23.06], [5.64, 13.15, 23.22], [2.13, 13.11, 23.22], [4.34, 9.36, 24.85], [0.83, 9.4, 24.85], [4.0, 12.41, 25.01], [0.5, 13.85, 25.01], [6.34, 11.53, 25.23], [2.83, 14.72, 25.23], [4.1, 8.09, 25.8], [0.59, 10.67, 25.8], [1.8, 11.78, 25.85], [5.31, 14.47, 25.85], [3.9, 8.49, 27.36], [0.42, 10.22, 27.37], [4.12, 12.19, 27.36], [0.7, 14.05, 27.37], [1.85, 12.18, 28.38], [5.35, 14.04, 28.28], [5.12, 10.29, 28.57], [1.61, 8.44, 28.67], [2.94, 10.32, 29.41], [6.27, 8.35, 29.44], [3.17, 13.99, 29.46], [6.42, 12.24, 29.25], [5.31, 10.9, 31.17], [1.5, 7.74, 31.02], [3.03, 14.51, 31.04], [6.5, 12.02, 30.9], [0.94, 11.33, 31.0], [3.95, 7.89, 31.73], [2.96, 10.8, 31.78], [6.3, 7.86, 31.84], [3.03, 13.23, 32.0], [6.28, 13.45, 31.6], [5.14, 1.59, 56.45], [1.12, 3.68, 55.77], [3.33, 0.62, 55.67], [2.72, 2.74, 55.08], [3.82, 0.42, 53.46], [5.38, 14.5, 52.72], [3.26, 2.5, 52.78], [1.34, 1.57, 51.99], [3.91, 2.14, 50.56], [5.5, 1.31, 49.78], [1.99, 1.32, 49.78], [1.47, 3.49, 49.0], [2.36, 1.05, 47.53], [3.94, 0.22, 46.75], [1.83, 3.23, 46.75], [5.52, 14.4, 45.97], [2.2, 2.96, 44.49], [3.78, 2.14, 43.71], [5.88, 14.14, 43.71], [5.36, 1.31, 42.93], [0.64, 1.88, 41.46], [2.22, 1.05, 40.68], [5.73, 1.05, 40.68], [3.8, 0.22, 39.9], [6.4, 0.75, 38.35], [2.3, 2.87, 37.74], [4.42, 14.86, 37.63], [3.87, 1.94, 37.01], [4.89, 14.59, 35.15], [0.96, 1.81, 34.69], [4.38, 1.75, 34.86], [4.03, 3.72, 33.86], [6.54, 4.59, 56.45], [2.52, 6.68, 55.77], [4.73, 3.62, 55.67], [4.13, 5.75, 55.08], [5.22, 3.42, 53.46], [6.78, 2.49, 52.72], [4.67, 5.5, 52.78], [2.74, 4.57, 51.99], [5.32, 5.14, 50.56], [6.9, 4.31, 49.78], [3.39, 4.32, 49.78], [2.87, 6.49, 49.0], [3.76, 4.05, 47.53], [5.34, 3.22, 46.75], [3.24, 6.23, 46.75], [6.92, 2.4, 45.97], [3.6, 5.97, 44.49], [5.18, 5.14, 43.71], [0.27, 2.14, 43.71], [6.76, 4.31, 42.93], [2.04, 4.88, 41.46], [3.62, 4.05, 40.68], [0.12, 4.05, 40.68], [5.21, 3.22, 39.9], [0.73, 3.78, 38.47], [3.77, 5.84, 37.63], [5.82, 2.9, 37.68], [5.32, 4.96, 36.78], [6.36, 2.69, 35.37], [2.48, 4.75, 34.59], [5.93, 4.81, 34.44], [5.57, 7.04, 34.11], [0.93, 7.6, 56.45], [3.92, 9.68, 55.77], [6.13, 6.62, 55.67], [5.53, 8.75, 55.08], [6.62, 6.42, 53.46], [1.17, 5.49, 52.72], [6.07, 8.5, 52.78], [4.14, 7.57, 51.99], [6.72, 8.14, 50.56], [1.29, 7.31, 49.78], [4.79, 7.32, 49.78], [4.27, 9.49, 49.0], [5.16, 7.05, 47.53], [6.74, 6.22, 46.75], [4.64, 9.23, 46.75], [1.31, 5.4, 45.97], [5.0, 8.97, 44.49], [6.58, 8.14, 43.71], [1.68, 5.14, 43.71], [1.16, 7.31, 42.93], [3.45, 7.88, 41.46], [5.03, 7.05, 40.68], [1.52, 7.05, 40.68], [6.61, 6.22, 39.9], [2.21, 6.72, 38.46], [5.17, 8.93, 37.78], [0.22, 5.83, 37.7], [6.74, 7.96, 37.11], [0.88, 5.6, 35.38], [3.94, 7.83, 34.85], [0.43, 7.73, 35.03], [0.25, 9.51, 33.62], [2.33, 10.6, 56.45], [5.33, 12.68, 55.77], [0.52, 9.62, 55.67], [6.93, 11.75, 55.08], [1.01, 9.42, 53.46], [2.58, 8.5, 52.72], [0.46, 11.5, 52.78], [5.55, 10.57, 51.99], [1.11, 11.14, 50.56], [2.69, 10.31, 49.78], [6.2, 10.32, 49.78], [5.67, 12.49, 49.0], [6.56, 10.05, 47.53], [1.13, 9.22, 46.75], [6.04, 12.23, 46.75], [2.71, 8.4, 45.97], [6.41, 11.97, 44.49], [0.98, 11.14, 43.71], [3.08, 8.14, 43.71], [2.56, 10.31, 42.93], [4.85, 10.88, 41.46], [6.43, 10.05, 40.68], [2.92, 10.05, 40.68], [1.0, 9.23, 39.9], [3.6, 9.9, 38.45], [6.51, 11.87, 37.69], [1.7, 8.83, 37.83], [1.1, 10.92, 37.05], [2.34, 8.67, 35.62], [5.56, 10.52, 33.98], [1.73, 10.7, 34.95], [1.12, 12.6, 34.12], [3.73, 13.6, 56.45], [6.73, 0.68, 55.77], [1.93, 12.62, 55.67], [1.32, 14.75, 55.08], [2.42, 12.42, 53.46], [3.98, 11.5, 52.72], [1.86, 14.5, 52.78], [6.95, 13.57, 51.99], [2.51, 14.14, 50.56], [4.09, 13.31, 49.78], [0.59, 13.32, 49.78], [0.07, 0.49, 49.0], [0.95, 13.05, 47.53], [2.53, 12.23, 46.75], [0.43, 0.23, 46.75], [4.12, 11.4, 45.97], [0.8, 14.97, 44.49], [2.38, 14.14, 43.71], [4.48, 11.14, 43.71], [3.96, 13.31, 42.93], [6.25, 13.88, 41.46], [0.82, 13.05, 40.68], [4.33, 13.05, 40.68], [2.4, 12.23, 39.9], [4.93, 12.81, 38.39], [0.95, 14.84, 37.54], [2.95, 11.97, 37.77], [2.52, 13.92, 36.73], [3.75, 11.35, 34.16], [6.52, 13.59, 34.63], [3.02, 13.74, 34.25], [2.53, 1.01, 33.8]], "relaxed_positions_A": [[3.19, 2.06, 7.6], [6.69, 1.68, 7.61], [3.08, 4.42, 7.57], [6.58, 6.83, 7.57], [5.38, 4.18, 7.55], [1.88, 7.06, 7.55], [3.0, 0.57, 8.18], [6.5, 3.17, 8.19], [0.81, 4.18, 8.22], [4.32, 7.07, 8.22], [2.75, 0.82, 9.83], [6.26, 2.93, 9.83], [3.13, 4.63, 9.82], [6.64, 6.61, 9.82], [0.79, 4.69, 10.71], [4.3, 6.56, 10.71], [4.02, 2.74, 10.95], [0.52, 1.01, 10.95], [1.76, 2.82, 11.84], [5.26, 0.93, 11.84], [2.02, 6.49, 11.91], [5.53, 4.76, 11.91], [4.12, 3.22, 13.42], [0.61, 0.53, 13.42], [1.83, 6.92, 13.47], [5.33, 4.34, 13.47], [6.6, 3.47, 14.05], [3.09, 0.28, 14.05], [1.92, 2.6, 14.26], [5.43, 1.15, 14.26], [1.59, 5.65, 14.42], [5.09, 5.61, 14.42], [0.29, 1.86, 16.05], [3.79, 1.89, 16.05], [6.96, 4.91, 16.21], [3.46, 6.35, 16.21], [2.29, 4.03, 16.43], [5.79, 7.22, 16.43], [0.05, 0.58, 17.01], [3.55, 3.17, 17.01], [4.77, 4.28, 17.06], [1.26, 6.97, 17.06], [6.86, 0.99, 18.59], [3.36, 2.76, 18.59], [0.12, 4.7, 18.64], [3.62, 6.55, 18.64], [4.86, 4.69, 19.53], [1.36, 6.57, 19.53], [1.06, 2.82, 19.74], [4.57, 0.94, 19.74], [5.81, 2.8, 20.63], [2.3, 0.95, 20.63], [6.07, 6.51, 20.69], [2.57, 4.74, 20.69], [1.16, 3.22, 22.21], [4.66, 0.53, 22.21], [5.88, 6.92, 22.26], [2.37, 4.34, 22.26], [3.64, 3.47, 22.84], [0.13, 0.28, 22.84], [5.97, 2.6, 23.06], [2.47, 1.15, 23.06], [5.64, 5.65, 23.22], [2.13, 5.61, 23.22], [4.34, 1.86, 24.85], [0.83, 1.89, 24.85], [4.0, 4.91, 25.01], [0.5, 6.35, 25.01], [6.34, 4.03, 25.23], [2.83, 7.22, 25.23], [4.1, 0.58, 25.8], [0.59, 3.17, 25.8], [1.8, 4.28, 25.85], [5.31, 6.97, 25.85], [3.91, 1.02, 27.37], [0.4, 2.77, 27.38], [4.18, 4.69, 27.45], [0.68, 6.58, 27.47], [1.92, 4.73, 28.34], [5.41, 6.53, 28.3], [5.15, 2.82, 28.57], [1.65, 0.92, 28.5], [2.85, 2.85, 29.39], [6.38, 0.91, 29.36], [3.2, 6.6, 29.61], [6.76, 4.66, 29.63], [5.24, 3.15, 31.03], [1.7, 0.46, 30.96], [2.87, 6.9, 31.22], [6.52, 4.18, 31.2], [0.61, 3.13, 31.85], [4.16, 0.57, 31.5], [2.97, 2.83, 31.74], [6.47, 0.78, 31.61], [2.68, 5.49, 31.97], [6.31, 5.47, 32.13], [3.19, 9.56, 7.6], [6.69, 9.19, 7.61], [3.08, 11.92, 7.57], [6.58, 14.33, 7.57], [5.38, 11.69, 7.55], [1.88, 14.56, 7.55], [3.0, 8.07, 8.18], [6.5, 10.67, 8.19], [0.81, 11.68, 8.22], [4.32, 14.57, 8.22], [2.75, 8.32, 9.83], [6.26, 10.43, 9.83], [3.13, 12.14, 9.82], [6.64, 14.11, 9.82], [0.79, 12.2, 10.71], [4.3, 14.06, 10.71], [4.02, 10.24, 10.95], [0.52, 8.51, 10.95], [1.76, 10.32, 11.84], [5.26, 8.43, 11.84], [2.02, 13.99, 11.91], [5.53, 12.26, 11.91], [4.12, 10.72, 13.42], [0.61, 8.03, 13.42], [1.83, 14.42, 13.47], [5.33, 11.84, 13.47], [6.6, 10.97, 14.05], [3.09, 7.78, 14.05], [1.92, 10.1, 14.26], [5.43, 8.66, 14.26], [1.59, 13.15, 14.42], [5.09, 13.11, 14.42], [0.29, 9.36, 16.05], [3.79, 9.4, 16.05], [6.96, 12.41, 16.21], [3.46, 13.85, 16.21], [2.29, 11.53, 16.43], [5.79, 14.72, 16.43], [0.05, 8.09, 17.01], [3.55, 10.67, 17.01], [4.77, 11.78, 17.06], [1.26, 14.47, 17.06], [6.86, 8.5, 18.59], [3.36, 10.26, 18.59], [0.12, 12.2, 18.64], [3.62, 14.05, 18.64], [4.86, 12.19, 19.53], [1.36, 14.07, 19.53], [1.06, 10.32, 19.74], [4.57, 8.44, 19.74], [5.81, 10.3, 20.63], [2.3, 8.45, 20.63], [6.07, 14.01, 20.69], [2.57, 12.25, 20.69], [1.16, 10.72, 22.21], [4.66, 8.03, 22.21], [5.88, 14.42, 22.26], [2.37, 11.84, 22.26], [3.64, 10.97, 22.84], [0.13, 7.78, 22.84], [5.97, 10.1, 23.06], [2.47, 8.66, 23.06], [5.64, 13.15, 23.22], [2.13, 13.11, 23.22], [4.34, 9.36, 24.85], [0.83, 9.4, 24.85], [4.0, 12.41, 25.01], [0.5, 13.85, 25.01], [6.34, 11.53, 25.23], [2.83, 14.72, 25.23], [4.1, 8.09, 25.8], [0.59, 10.67, 25.8], [1.8, 11.78, 25.85], [5.31, 14.47, 25.85], [3.89, 8.47, 27.38], [0.42, 10.23, 27.39], [4.12, 12.17, 27.42], [0.69, 14.04, 27.43], [1.86, 12.18, 28.36], [5.36, 14.04, 28.26], [5.14, 10.3, 28.57], [1.62, 8.43, 28.68], [2.96, 10.31, 29.45], [6.27, 8.36, 29.47], [3.17, 14.02, 29.48], [6.41, 12.24, 29.36], [5.32, 10.84, 31.27], [1.52, 7.86, 31.09], [3.03, 14.49, 31.06], [6.49, 12.0, 31.0], [0.92, 11.27, 31.12], [3.93, 8.0, 31.86], [2.94, 10.65, 31.76], [6.3, 7.96, 31.81], [3.01, 13.18, 32.0], [6.29, 13.4, 31.77], [5.07, 1.62, 56.41], [1.06, 3.71, 55.73], [3.27, 0.65, 55.64], [2.66, 2.77, 55.04], [3.76, 0.45, 53.42], [5.32, 14.53, 52.68], [3.2, 2.53, 52.74], [1.28, 1.6, 51.95], [3.85, 2.17, 50.52], [5.43, 1.34, 49.74], [1.93, 1.35, 49.74], [1.4, 3.52, 48.96], [2.29, 1.08, 47.49], [3.87, 0.25, 46.71], [1.77, 3.26, 46.71], [5.46, 14.43, 45.93], [2.14, 3.0, 44.46], [3.72, 2.17, 43.68], [5.82, 14.17, 43.68], [5.3, 1.34, 42.89], [0.58, 1.91, 41.42], [2.16, 1.08, 40.64], [5.67, 1.08, 40.64], [3.74, 0.25, 39.86], [6.35, 0.8, 38.36], [2.26, 2.91, 37.71], [4.4, 14.89, 37.57], [3.84, 1.98, 36.99], [4.86, 14.61, 35.2], [0.96, 1.82, 34.7], [4.38, 1.76, 34.84], [4.04, 3.7, 33.84], [6.48, 4.62, 56.41], [2.46, 6.71, 55.73], [4.67, 3.65, 55.64], [4.06, 5.78, 55.04], [5.16, 3.45, 53.42], [6.72, 2.52, 52.68], [4.6, 5.53, 52.74], [2.68, 4.6, 51.95], [5.25, 5.17, 50.52], [6.83, 4.34, 49.74], [3.33, 4.35, 49.74], [2.81, 6.52, 48.96], [3.7, 4.08, 47.49], [5.28, 3.25, 46.71], [3.17, 6.26, 46.71], [6.86, 2.43, 45.93], [3.54, 6.0, 44.46], [5.12, 5.17, 43.68], [0.21, 2.17, 43.68], [6.7, 4.34, 42.89], [1.98, 4.91, 41.42], [3.56, 4.08, 40.64], [0.06, 4.08, 40.64], [5.14, 3.25, 39.86], [0.69, 3.82, 38.46], [3.73, 5.88, 37.6], [5.79, 2.94, 37.62], [5.28, 5.0, 36.76], [6.34, 2.71, 35.37], [2.48, 4.79, 34.5], [5.93, 4.82, 34.34], [5.58, 7.05, 34.11], [0.87, 7.63, 56.41], [3.86, 9.71, 55.73], [6.07, 6.65, 55.64], [5.47, 8.78, 55.04], [6.56, 6.45, 53.42], [1.11, 5.52, 52.68], [6.01, 8.53, 52.74], [4.08, 7.6, 51.95], [6.66, 8.17, 50.52], [1.23, 7.34, 49.74], [4.73, 7.35, 49.74], [4.21, 9.52, 48.96], [5.1, 7.08, 47.49], [6.68, 6.25, 46.71], [4.58, 9.26, 46.71], [1.25, 5.43, 45.93], [4.94, 9.0, 44.46], [6.52, 8.17, 43.68], [1.61, 5.17, 43.68], [1.09, 7.34, 42.89], [3.38, 7.91, 41.42], [4.96, 7.08, 40.64], [1.46, 7.08, 40.64], [6.55, 6.25, 39.86], [2.16, 6.75, 38.46], [5.14, 8.95, 37.73], [0.19, 5.85, 37.62], [6.72, 7.99, 37.07], [0.87, 5.61, 35.37], [3.94, 7.84, 34.81], [0.44, 7.73, 34.98], [0.24, 9.53, 33.65], [2.27, 10.63, 56.41], [5.26, 12.71, 55.73], [0.46, 9.65, 55.64], [6.87, 11.78, 55.04], [0.95, 9.45, 53.42], [2.51, 8.53, 52.68], [0.4, 11.53, 52.74], [5.48, 10.6, 51.95], [1.05, 11.17, 50.52], [2.63, 10.34, 49.74], [6.13, 10.35, 49.74], [5.61, 12.52, 48.96], [6.5, 10.08, 47.49], [1.07, 9.25, 46.71], [5.98, 12.26, 46.71], [2.65, 8.43, 45.93], [6.34, 12.0, 44.46], [0.91, 11.17, 43.68], [3.02, 8.17, 43.68], [2.49, 10.34, 42.89], [4.79, 10.91, 41.42], [6.37, 10.08, 40.64], [2.86, 10.08, 40.64], [0.94, 9.26, 39.86], [3.57, 9.94, 38.44], [6.49, 11.9, 37.68], [1.68, 8.85, 37.79], [1.08, 10.93, 37.05], [2.33, 8.68, 35.61], [5.56, 10.56, 34.02], [1.72, 10.71, 34.93], [1.13, 12.64, 34.25], [3.67, 13.63, 56.41], [6.67, 0.71, 55.73], [1.86, 12.65, 55.64], [1.26, 14.78, 55.04], [2.35, 12.45, 53.42], [3.92, 11.53, 52.68], [1.8, 14.53, 52.74], [6.89, 13.6, 51.95], [2.45, 14.17, 50.52], [4.03, 13.34, 49.74], [0.52, 13.35, 49.74], [0.0, 0.52, 48.96], [0.89, 13.08, 47.49], [2.47, 12.26, 46.71], [0.37, 0.26, 46.71], [4.05, 11.43, 45.93], [0.73, 15.0, 44.46], [2.32, 14.17, 43.68], [4.42, 11.17, 43.68], [3.9, 13.34, 42.89], [6.19, 13.91, 41.42], [0.76, 13.08, 40.64], [4.26, 13.08, 40.64], [2.34, 12.26, 39.86], [4.91, 12.84, 38.39], [0.91, 14.87, 37.58], [2.94, 11.99, 37.71], [2.49, 13.96, 36.79], [3.75, 11.38, 34.27], [6.49, 13.61, 34.66], [3.05, 13.73, 34.16], [2.52, 1.01, 33.83]], "largest_force_eV_per_A": 0.049}, "notes_on_the_results": {"warnings": ["The joined cell has rearranged, moving an atom of O in HgCdO₂ by 1.3 Å, and another search could end elsewhere."]}, "run_times": ["structure search with the learned potential PET-MAD and D3 (352 atoms): 1,155 s on 16 vCPUs (AMD EPYC).", "r²SCAN+rVV10 potentials and edges of a bulk crystal in our DFT code, 2 runs (4 to 32 atoms): 4 to 19 s each on 16 vCPUs (AMD EPYC, Intel Xeon).", "HSE06 band edges of a bulk crystal in our DFT code (32 atoms): 12 s on 60 vCPUs (AMD EPYC).", "HSE06 band edges of a bulk crystal in our DFT code (4 atoms): 6 s on 16 vCPUs (AMD EPYC).", "r²SCAN+rVV10 relaxation of a slab in our DFT code, 3 runs (160 to 352 atoms): 226 to 2,231 s each on 16 vCPUs (AMD EPYC, Intel Xeon).", "r²SCAN+rVV10 single point of a slab in our DFT code (352 atoms): 696 s on 60 vCPUs (AMD EPYC).", "r²SCAN+rVV10 single point of a slab in our DFT code, 2 runs (160 to 192 atoms): 159 to 334 s each on 16 vCPUs (AMD EPYC, Intel Xeon)."]}